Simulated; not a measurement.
{"material": "Pnma YCuS₂(100) on F-43m InP(110)", "family": "junctions of semiconductors and insulators", "design": {"substrate": "InP", "film": "YCuS2", "fit": 1}, "method": "One abrupt interface between two stoichiometric slabs in vacuum, at 0 K, with the film strained to the substrate. Indices are on the axes of each space group's standard setting. Each crystal was relaxed beforehand in r²SCAN+rVV10 in VASP. The learned potential PET-MAD ranked its faces and endings, and with D3 chose the arrangement, and but for magnetic metals and some other magnets set the film's thinning and inner displacements and each slab's far face, which DFT holds as they are. r²SCAN+rVV10 in our DFT code (PAW, 480 eV, dipole correction) relaxed up to 6 Å on each side of the interface, and the same atoms of each slab alone, for up to three pairs of endings. The values are those of the pair with the highest work of separation less the cost of its two cuts, which is the potential's less what the bare slabs gain in DFT. Band edges are those of the unstrained bulk crystals in HSE06, plus any spin–orbit shift from r²SCAN in VASP, lined up by the atoms' potentials in each slab's middle, and followed to the interface along any field there.", "check_against_measurements": {"summary": "The valence offsets were compared with published measurements on 103 pairs, whatever face was measured, and the conduction offsets on 40, many of them derived from measured gaps. They were 0.91 and 0.93 eV off (root mean square). Half of the valence offsets were within 0.38 eV, but 19 missed by over 1 eV, and the worst by 3.9 eV. Sorted afterwards, those with a face that is said to be made neutral by a partly filled plane, or with a warning of a field, did no better than predicting no change, and those with a gap of over 6 eV were about 1.2 eV off. The work and the dipole are unchecked. About a fifth of the library was added after this comparison: most of its magnets, ordered alloys and semimetals, every crystal of over 24 atoms, and those with Pr, Nd or a noble gas.", "properties": {"valence offset": {"bar": "missed, with a mean error in a change of 0.92 eV, against a bar of 0.35 and 1.76 for predicting no change", "least_change_taken_as_resolved": "0.95 eV"}, "conduction offset": {"bar": "missed, with a mean error in a change of 0.70 eV, against a bar of 0.35 and 1.42 for predicting no change", "least_change_taken_as_resolved": "0.95 eV"}}}, "known_limit": "Our DFT code often warns that a k-mesh, which is shifted off Γ, lacks the crystal's symmetry. For 107 bulk crystals with that warning, the HSE06 gaps were within 0.1 eV of VASP's. Its effect on the slabs is untested.", "warnings": ["Nothing tests how far the two crystals would react in time, or whether this interface could be grown. Other faces, endings or oxygen contents can give very different values."], "substrate": {"formula": "InP", "space_group": "F-43m", "lattice_lengths_A": [5.886, 5.886, 5.886], "face": "(110)", "cells_in_the_ending": 1, "outer_planes_before_relaxing": "InP, InP at 2.1 Å", "on_the_relaxed_bare_face": "each element's outermost atom lies at a depth of 0.0 Å for P and 0.7 Å for In", "hse06_gap_eV": 1.38, "r2scan_rvv10_gap_without_spin_orbit_coupling_eV": 1.06, "spin_orbit_coupling_included": true, "bare_ionisation_energy_eV": 5.61, "bare_electron_affinity_eV": 4.23}, "film": {"formula": "YCuS2", "space_group": "Pnma", "lattice_lengths_A": [13.398, 3.93, 6.229], "face": "(100)", "cells_in_the_ending": 1, "outer_planes_before_relaxing": "S, Y at 0.9 Å, CuS at 2.2 Å", "on_the_relaxed_bare_face": "each element's outermost atom lies at a depth of 0.0 Å for S, 1.1 Å for Y and 2.1 Å for Cu", "note": "The lattice lengths are the unstrained crystal's, and the bare levels the strained film's.", "hse06_gap_eV": 2.65, "r2scan_rvv10_gap_without_spin_orbit_coupling_eV": 1.89, "spin_orbit_coupling_included": true, "bare_ionisation_energy_eV": 6.25, "bare_electron_affinity_eV": 3.6}, "fit": "5 cells of YCuS₂(100) on 5 of InP(110), with [011] along [1-1-2], in 122.5 Å² and 230 atoms; the film is strained by +3.0% and −2.9% in the plane and +0.0% along its normal", "values": {"valence_offset_eV": -0.85, "conduction_offset_eV": 0.42, "work_of_separation_J_per_m2": 0.48, "shortest_distance_across_A": 2.17, "interface_dipole_eV": -0.21, "alignment": "straddling (type I), with the lower conduction edge in InP and the higher valence edge in InP"}, "standard_errors": {}, "definitions": {"valence_offset_eV": "The film's valence edge less the substrate's.", "conduction_offset_eV": "The film's conduction edge less the substrate's.", "work_of_separation_J_per_m2": "The energy to part the interface into two relaxed slabs, with the film still strained.", "shortest_distance_across_A": "The shortest distance between an atom of the substrate and one of the film.", "interface_dipole_eV": "How far joining raises the film's levels against the substrate's, from where a common vacuum level puts them."}, "search": ["the learned potential PET-MAD, with D3's dispersion, relaxed 32 placings, and has a work of separation of 0.51 J/m² for this one", "InP ends, before relaxing and in one cell of its face, in InP, InP at 2.1 Å", "YCuS₂ ends, before relaxing and in one cell of its face, in S, Y at 0.9 Å, CuS at 2.2 Å"], "other_endings": [], "bonding": "shortest distance across 2.17 Å (S–P, the film's atom first); contacts within 1.17 times their covalent radii and 0.7 Å of both atoms' shortest: S–P 1.6 per nm² at 2.17–2.18 Å, S–In 2.4 per nm² at 2.54–2.68 Å, Y–P 2.4 per nm² at 2.77–2.83 Å, Y–In 1.6 per nm² at 3.07–3.11 Å", "structure": {"cell_A": [[4.162, 5.886, 0.0], [-12.486, 11.772, 0.0], [0.0, 0.0, 56.0]], "symbols": "In P In P In P In P In P In P In P In P In P In P In P In P In P In P In P In P In P In P In P In P In P In P In P In P In P In P In P In P In P In P In P In P In P In P In P In P In P In P In P In P In P In P In P In P In P In P In P In P In P In P In P In P In P In P In P S Y Cu S S Cu Y S S Y Cu S S Cu Y S S Y Cu S S Cu Y S S Y Cu S S Cu Y S S Y Cu S S Cu Y S S Y Cu S S Cu Y S S Y Cu S S Cu Y S S Y Cu S S Cu Y S S Y Cu S S Cu Y S S Y Cu S S Cu Y S S Y Cu S S Cu Y S S Y Cu S S Cu Y S S Y Cu S S Cu Y S S Y Cu S S Cu Y S S Y Cu S S Cu Y S", "substrate_atoms": 110, "positions_from_the_learned_potential_A": [[-8.33, 11.35, 7.83], [-10.41, 10.12, 7.17], [-6.24, 14.7, 9.39], [-8.32, 13.24, 9.49], [-8.32, 11.75, 11.58], [-10.4, 10.27, 11.52], [-6.24, 14.72, 13.63], [-8.32, 13.24, 13.63], [-8.32, 11.77, 15.71], [-10.41, 10.3, 15.71], [-6.24, 14.72, 17.79], [-8.32, 13.24, 17.79], [-8.32, 11.77, 19.87], [-10.41, 10.3, 19.87], [-6.24, 14.72, 21.95], [-8.32, 13.24, 21.95], [-8.36, 11.75, 24.02], [-10.4, 10.23, 24.08], [-6.27, 14.63, 26.2], [-8.36, 13.19, 26.12], [-8.49, 11.45, 27.98], [-10.6, 10.19, 28.28], [-4.16, 5.47, 7.83], [-2.08, 10.12, 7.17], [-2.08, 8.82, 9.39], [-4.16, 7.35, 9.49], [-4.16, 5.87, 11.58], [-2.08, 10.27, 11.52], [-2.08, 8.83, 13.63], [-4.16, 7.36, 13.63], [-4.16, 5.89, 15.71], [-2.08, 10.3, 15.71], [-2.08, 8.83, 17.79], [-4.16, 7.36, 17.79], [-4.16, 5.89, 19.87], [-2.08, 10.3, 19.87], [-2.08, 8.83, 21.95], [-4.16, 7.36, 21.95], [-4.21, 5.81, 23.97], [-2.15, 10.25, 24.03], [-2.23, 8.71, 26.06], [-4.28, 7.19, 26.1], [-4.33, 5.36, 27.88], [-2.31, 9.92, 28.24], [-4.16, 11.35, 7.83], [-6.24, 10.12, 7.17], [-6.24, 8.82, 9.39], [-4.16, 13.24, 9.49], [-4.16, 11.75, 11.58], [-6.24, 10.27, 11.52], [-6.24, 8.83, 13.63], [-4.16, 13.24, 13.63], [-4.16, 11.77, 15.71], [-6.24, 10.3, 15.71], [-6.24, 8.83, 17.79], [-4.16, 13.24, 17.79], [-4.16, 11.77, 19.87], [-6.24, 10.3, 19.87], [-6.24, 8.83, 21.95], [-4.16, 13.24, 21.95], [-4.19, 11.77, 24.04], [-6.27, 10.28, 24.05], [-6.31, 8.71, 26.06], [-4.19, 13.14, 26.18], [-3.98, 11.99, 28.52], [-6.2, 10.32, 28.09], [-8.33, 17.24, 7.83], [2.08, 4.23, 7.17], [-10.4, 14.7, 9.39], [0.0, 1.47, 9.49], [-8.32, 17.64, 11.58], [2.08, 4.38, 11.52], [2.08, 2.94, 13.63], [0.0, 1.47, 13.63], [0.0, 0.0, 15.71], [2.08, 4.41, 15.71], [2.08, 2.94, 17.79], [0.0, 1.47, 17.79], [0.0, 0.0, 19.87], [2.08, 4.41, 19.87], [2.08, 2.94, 21.95], [0.0, 1.47, 21.95], [-12.42, 11.78, 24.02], [2.13, 4.46, 24.04], [2.15, 3.04, 26.17], [0.11, 1.57, 26.0], [0.26, 0.53, 28.32], [2.24, 4.83, 28.08], [-0.0, 5.47, 7.83], [-2.08, 4.23, 7.17], [-2.08, 2.93, 9.39], [0.0, 7.35, 9.49], [0.0, 5.87, 11.58], [-2.08, 4.38, 11.52], [-2.08, 2.94, 13.63], [0.0, 7.36, 13.63], [0.0, 5.89, 15.71], [-2.08, 4.41, 15.71], [-2.08, 2.94, 17.79], [0.0, 7.36, 17.79], [0.0, 5.89, 19.87], [-2.08, 4.41, 19.87], [-2.08, 2.94, 21.95], [0.0, 7.36, 21.95], [0.05, 5.92, 24.04], [-2.05, 4.47, 24.0], [-1.93, 3.05, 26.11], [0.06, 7.55, 26.01], [0.03, 6.12, 28.07], [-1.92, 4.5, 28.24], [-1.29, 5.24, 48.83], [-1.65, 2.91, 47.76], [-0.45, 5.56, 46.75], [1.77, 6.34, 46.61], [-2.02, 7.02, 45.51], [0.21, 7.79, 45.48], [-2.63, 4.61, 44.28], [0.98, 8.08, 43.35], [-1.1, 5.13, 42.13], [-0.54, 7.55, 41.18], [-1.93, 4.84, 40.02], [1.69, 6.4, 39.9], [-2.0, 6.92, 38.88], [-2.54, 2.58, 38.76], [0.22, 5.77, 37.59], [0.78, 8.18, 36.66], [-1.3, 5.24, 35.43], [-1.87, 2.82, 34.54], [-0.52, 5.44, 33.32], [1.7, 6.26, 33.33], [-2.04, 6.93, 32.2], [0.15, 7.7, 32.21], [-2.73, 4.47, 30.9], [0.74, 7.8, 30.02], [0.37, 1.71, 48.83], [-8.31, 17.03, 47.76], [1.21, 2.03, 46.75], [-9.05, 14.58, 46.61], [-0.35, 3.49, 45.51], [1.87, 4.25, 45.48], [-0.97, 1.08, 44.28], [2.65, 4.55, 43.35], [0.57, 1.6, 42.13], [1.13, 4.01, 41.18], [-0.27, 1.31, 40.02], [-9.14, 14.64, 39.9], [-0.34, 3.39, 38.88], [3.28, 4.93, 38.76], [-10.61, 14.01, 37.59], [2.45, 4.65, 36.66], [0.37, 1.71, 35.43], [-8.51, 16.93, 34.52], [-11.13, 13.65, 33.42], [-9.04, 14.6, 33.14], [-0.52, 3.37, 32.13], [1.64, 4.18, 32.29], [3.02, 6.83, 31.03], [2.53, 4.19, 30.12], [-10.45, 9.95, 48.83], [-6.64, 13.5, 47.76], [-9.61, 10.27, 46.75], [-7.39, 11.05, 46.61], [-11.17, 11.73, 45.51], [-8.95, 12.5, 45.48], [-7.63, 15.2, 44.28], [-8.18, 12.79, 43.35], [-10.26, 9.84, 42.13], [-9.69, 12.25, 41.18], [-6.93, 15.44, 40.02], [-7.47, 11.11, 39.9], [-11.16, 11.63, 38.88], [-7.54, 13.18, 38.76], [-8.94, 10.48, 37.59], [-8.38, 12.89, 36.66], [-10.46, 9.95, 35.43], [-6.85, 13.42, 34.5], [-9.64, 10.25, 33.32], [-7.39, 11.03, 33.2], [-11.23, 11.69, 32.18], [-8.97, 12.48, 32.13], [-7.39, 15.27, 30.78], [-8.11, 12.83, 30.06], [-4.62, 12.31, 48.83], [-4.98, 9.97, 47.76], [-3.78, 12.62, 46.75], [-5.72, 7.52, 46.61], [-5.35, 14.09, 45.51], [-7.28, 8.96, 45.48], [-5.96, 11.67, 44.28], [-6.51, 9.25, 43.35], [-4.43, 12.2, 42.13], [-8.03, 8.72, 41.18], [-5.26, 11.91, 40.02], [-5.81, 7.57, 39.9], [-5.33, 13.98, 38.88], [-5.87, 9.64, 38.76], [-7.28, 6.95, 37.59], [-6.71, 9.36, 36.66], [-4.63, 12.3, 35.43], [-5.19, 9.87, 34.52], [-3.7, 12.65, 33.4], [-5.71, 7.58, 33.2], [-5.31, 14.08, 32.16], [-7.25, 8.97, 32.09], [-5.9, 11.68, 30.97], [-6.17, 9.15, 29.92], [-2.96, 8.78, 48.83], [-3.31, 6.44, 47.76], [-2.12, 9.09, 46.75], [-4.06, 3.99, 46.61], [-3.68, 10.55, 45.51], [-5.62, 5.43, 45.48], [-4.3, 8.14, 44.28], [-4.85, 5.72, 43.35], [-2.76, 8.67, 42.13], [-2.2, 11.08, 41.18], [-3.6, 8.38, 40.02], [-4.14, 4.04, 39.9], [-3.67, 10.45, 38.88], [-4.21, 6.11, 38.76], [-1.45, 9.3, 37.59], [-5.05, 5.83, 36.66], [-2.96, 8.77, 35.43], [-3.56, 6.37, 34.49], [-2.11, 9.04, 33.35], [-4.09, 3.95, 33.22], [-3.64, 10.55, 32.23], [-5.62, 5.47, 32.17], [-3.46, 8.56, 30.46], [-4.65, 6.21, 30.23]], "relaxed_positions_A": [[-8.33, 11.35, 7.83], [-10.41, 10.12, 7.17], [-6.24, 14.7, 9.39], [-8.32, 13.24, 9.49], [-8.32, 11.75, 11.58], [-10.4, 10.27, 11.52], [-6.24, 14.72, 13.63], [-8.32, 13.24, 13.63], [-8.32, 11.77, 15.71], [-10.41, 10.3, 15.71], [-6.24, 14.72, 17.79], [-8.32, 13.24, 17.79], [-8.32, 11.77, 19.87], [-10.41, 10.3, 19.87], [-6.24, 14.72, 21.95], [-8.32, 13.24, 21.95], [-8.36, 11.75, 24.01], [-10.4, 10.23, 24.08], [-6.24, 14.64, 26.2], [-8.35, 13.21, 26.11], [-8.46, 11.48, 27.96], [-10.55, 10.18, 28.28], [-4.16, 5.47, 7.83], [-2.08, 10.12, 7.17], [-2.08, 8.82, 9.39], [-4.16, 7.35, 9.49], [-4.16, 5.87, 11.58], [-2.08, 10.27, 11.52], [-2.08, 8.83, 13.63], [-4.16, 7.36, 13.63], [-4.16, 5.89, 15.71], [-2.08, 10.3, 15.71], [-2.08, 8.83, 17.79], [-4.16, 7.36, 17.79], [-4.16, 5.89, 19.87], [-2.08, 10.3, 19.87], [-2.08, 8.83, 21.95], [-4.16, 7.36, 21.95], [-4.2, 5.81, 23.97], [-2.14, 10.25, 24.03], [-2.23, 8.7, 26.06], [-4.28, 7.19, 26.1], [-4.32, 5.37, 27.87], [-2.27, 9.88, 28.26], [-4.16, 11.35, 7.83], [-6.24, 10.12, 7.17], [-6.24, 8.82, 9.39], [-4.16, 13.24, 9.49], [-4.16, 11.75, 11.58], [-6.24, 10.27, 11.52], [-6.24, 8.83, 13.63], [-4.16, 13.24, 13.63], [-4.16, 11.77, 15.71], [-6.24, 10.3, 15.71], [-6.24, 8.83, 17.79], [-4.16, 13.24, 17.79], [-4.16, 11.77, 19.87], [-6.24, 10.3, 19.87], [-6.24, 8.83, 21.95], [-4.16, 13.24, 21.95], [-4.18, 11.78, 24.05], [-6.26, 10.29, 24.05], [-6.31, 8.73, 26.08], [-4.19, 13.12, 26.21], [-3.92, 12.0, 28.56], [-6.18, 10.33, 28.13], [-8.33, 17.24, 7.83], [2.08, 4.23, 7.17], [-10.4, 14.7, 9.39], [0.0, 1.47, 9.49], [-8.32, 17.64, 11.58], [2.08, 4.38, 11.52], [2.08, 2.94, 13.63], [0.0, 1.47, 13.63], [0.0, 0.0, 15.71], [2.08, 4.41, 15.71], [2.08, 2.94, 17.79], [0.0, 1.47, 17.79], [0.0, 0.0, 19.87], [2.08, 4.41, 19.87], [2.08, 2.94, 21.95], [0.0, 1.47, 21.95], [-12.42, 11.77, 24.02], [2.13, 4.44, 24.05], [2.14, 3.03, 26.19], [0.09, 1.55, 26.02], [0.3, 0.51, 28.34], [2.25, 4.83, 28.1], [-0.0, 5.47, 7.83], [-2.08, 4.23, 7.17], [-2.08, 2.93, 9.39], [0.0, 7.35, 9.49], [0.0, 5.87, 11.58], [-2.08, 4.38, 11.52], [-2.08, 2.94, 13.63], [0.0, 7.36, 13.63], [0.0, 5.89, 15.71], [-2.08, 4.41, 15.71], [-2.08, 2.94, 17.79], [0.0, 7.36, 17.79], [0.0, 5.89, 19.87], [-2.08, 4.41, 19.87], [-2.08, 2.94, 21.95], [0.0, 7.36, 21.95], [0.06, 5.91, 24.03], [-2.04, 4.46, 24.01], [-1.93, 3.05, 26.12], [0.06, 7.55, 26.0], [0.05, 6.13, 28.06], [-1.91, 4.51, 28.25], [-1.29, 5.25, 48.85], [-1.65, 2.92, 47.78], [-0.45, 5.57, 46.77], [1.77, 6.35, 46.63], [-2.02, 7.03, 45.53], [0.21, 7.8, 45.5], [-2.63, 4.62, 44.3], [0.98, 8.09, 43.37], [-1.1, 5.14, 42.15], [-0.54, 7.56, 41.21], [-1.93, 4.85, 40.05], [1.69, 6.41, 39.92], [-2.0, 6.93, 38.9], [-2.54, 2.59, 38.78], [0.22, 5.78, 37.62], [0.78, 8.19, 36.68], [-1.3, 5.25, 35.45], [-1.88, 2.84, 34.53], [-0.52, 5.46, 33.34], [1.7, 6.27, 33.34], [-2.06, 6.95, 32.19], [0.14, 7.69, 32.22], [-2.78, 4.49, 30.89], [0.74, 7.8, 30.03], [0.37, 1.72, 48.85], [-8.31, 17.04, 47.78], [1.21, 2.04, 46.77], [-9.05, 14.59, 46.63], [-0.35, 3.5, 45.53], [1.87, 4.26, 45.5], [-0.97, 1.09, 44.3], [2.65, 4.56, 43.37], [0.57, 1.61, 42.15], [1.13, 4.02, 41.21], [-0.27, 1.32, 40.05], [-9.14, 14.65, 39.92], [-0.34, 3.4, 38.9], [3.28, 4.94, 38.78], [-10.61, 14.02, 37.62], [2.45, 4.66, 36.68], [0.37, 1.72, 35.45], [-8.52, 16.95, 34.52], [-11.02, 13.59, 33.51], [-9.03, 14.63, 33.14], [-0.56, 3.41, 32.14], [1.61, 4.14, 32.36], [3.04, 6.85, 31.02], [2.5, 4.21, 30.17], [-10.45, 9.96, 48.85], [-6.64, 13.51, 47.78], [-9.61, 10.28, 46.77], [-7.39, 11.06, 46.63], [-11.17, 11.74, 45.53], [-8.95, 12.5, 45.5], [-7.63, 15.21, 44.3], [-8.18, 12.8, 43.37], [-10.26, 9.85, 42.15], [-9.69, 12.26, 41.21], [-6.93, 15.45, 40.05], [-7.47, 11.11, 39.92], [-11.16, 11.64, 38.9], [-7.54, 13.18, 38.78], [-8.94, 10.49, 37.62], [-8.38, 12.9, 36.68], [-10.46, 9.96, 35.45], [-6.84, 13.43, 34.5], [-9.65, 10.26, 33.35], [-7.4, 11.04, 33.21], [-11.23, 11.69, 32.21], [-8.98, 12.47, 32.16], [-7.4, 15.29, 30.74], [-8.16, 12.85, 30.08], [-4.62, 12.32, 48.85], [-4.98, 9.98, 47.78], [-3.78, 12.63, 46.77], [-5.72, 7.53, 46.63], [-5.35, 14.1, 45.53], [-7.28, 8.97, 45.5], [-5.96, 11.68, 44.3], [-6.51, 9.26, 43.37], [-4.43, 12.21, 42.15], [-8.03, 8.73, 41.21], [-5.26, 11.92, 40.05], [-5.81, 7.58, 39.92], [-5.33, 13.99, 38.9], [-5.87, 9.65, 38.78], [-7.28, 6.96, 37.62], [-6.71, 9.37, 36.68], [-4.63, 12.31, 35.45], [-5.19, 9.88, 34.51], [-3.75, 12.67, 33.39], [-5.74, 7.58, 33.21], [-5.34, 14.09, 32.18], [-7.26, 8.98, 32.12], [-5.92, 11.69, 30.92], [-6.22, 9.15, 29.96], [-2.96, 8.79, 48.85], [-3.31, 6.45, 47.78], [-2.12, 9.1, 46.77], [-4.06, 4.0, 46.63], [-3.68, 10.56, 45.53], [-5.62, 5.44, 45.5], [-4.3, 8.15, 44.3], [-4.85, 5.73, 43.37], [-2.76, 8.68, 42.15], [-2.2, 11.09, 41.21], [-3.6, 8.38, 40.05], [-4.14, 4.05, 39.92], [-3.67, 10.46, 38.9], [-4.21, 6.12, 38.78], [-1.45, 9.31, 37.62], [-5.05, 5.84, 36.68], [-2.96, 8.78, 35.45], [-3.56, 6.38, 34.49], [-2.15, 9.05, 33.36], [-4.12, 3.96, 33.24], [-3.67, 10.56, 32.25], [-5.65, 5.48, 32.19], [-3.52, 8.58, 30.45], [-4.7, 6.23, 30.23]], "largest_force_eV_per_A": 0.036}, "run_times": ["structure search with the learned potential PET-MAD and D3 (230 atoms): 461 s on 16 vCPUs (AMD EPYC).", "r²SCAN+rVV10 potentials and edges of a bulk crystal in our DFT code, 2 runs (2 to 16 atoms): 5 to 13 s each on 16 vCPUs (AMD EPYC, Intel Xeon).", "HSE06 band edges of a bulk crystal in our DFT code, 2 runs (2 to 16 atoms): 10 to 19 s each on 16 vCPUs (AMD EPYC, Intel Xeon).", "r²SCAN+rVV10 relaxation of a slab in our DFT code, 3 runs (110 to 230 atoms): 78 to 626 s each on 16 vCPUs (AMD EPYC, Intel Xeon).", "r²SCAN+rVV10 single point of a slab in our DFT code (230 atoms): 582 s on 60 vCPUs (AMD EPYC).", "r²SCAN+rVV10 single point of a slab in our DFT code, 2 runs (110 to 120 atoms): 112 to 159 s each on 16 vCPUs (AMD EPYC, Intel Xeon)."]}